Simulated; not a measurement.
{"property": "segregation of a dopant, solute or vacancy to a planar fault", "host": "W", "host_structure": "bcc", "fault": "top of the slip by 1/2[1 -1 1] on (1 1 0)", "guest": "V on a site of W", "series": ["Guests on sites of W at the top of the slip by 1/2[1 -1 1] on (1 1 0) in bcc W"], "definition": "A segregation energy is that of the cell with the guest at a site, less that with it at the reference, 10.2 Å from the fault's middle. A negative one means that the fault binds the guest. The crystal has slipped by 0.50 of the vector, where its energy is highest, so a negative one lowers the barrier to slip.", "method": "r²SCAN, with plane waves and PAW, in a fixed periodic cell of 120 sites, in which the faults lie 23 Å apart and the guest 9.0 Å from its images. The learned potential PET-MAD, which knows no charge, relaxed 15 starts, with the guest or its neighbours pushed off each site. r²SCAN relaxed every atom, from each ideal site, keeping each start's symmetry, with each atomic plane's centre held sideways. The plane waves faded out smoothly about a cutoff of 390 eV, with Gaussian smearing of 0.2 eV, and energies are taken to zero width. It was relaxed on 4×3×1 k-points, and its energy is on 7×6×2 (generalised). The DFT code's search for lower electronic states ran on each final structure, on the coarser mesh, and included magnetic ones. PBEsol and RPBE repeated the main sites as single points on r²SCAN's structures, at 360 and 360 eV. The structures were scaled by 0.995 for PBEsol and 1.009 for RPBE, which brings the pure host to that functional's own volume. There is no spin–orbit coupling, and no vibration or temperature. Neighbours are listed out to 3.35 Å, or to 1.22 times the nearest one's distance if that is more.", "known_errors": "These segregation energies haven't been checked against measurements. Wider or longer cells, or denser k-meshes, moved the energies of ten substitutional solutes in nonmagnetic elemental metals by 0.005 eV (5%) on average, and at most by 0.02. Larger cells weren't tried in compounds. A search with three times the starts and no symmetry changed one of 13 cases drawn at random, none of them an interstitial, by over 0.01 eV. That was Ni in TiN, by 0.06, which can leave its site in several directions. A metal's expansion is an estimate, corrected by the finer mesh's stress and a guessed stiffness, and can differ by 0.05 Å from its relaxed structure's.", "segregation_energy_on_the_site_nearest_the_fault's_middle_eV": {"r2SCAN": 0.03, "PBEsol": 0.068, "RPBE": 0.051}, "agreement": "The methods agree on the sign. They span 0.038, or 77% of their mean size.", "lowest_site_near_the_fault": {"height_ang": -5.69, "segregation_energy_eV": {"r2SCAN": 0.022, "PBEsol": 0.024, "RPBE": 0.022}}, "sites": [{"height_ang": -1.22, "segregation_energy_eV": {"r2SCAN": 0.03, "PBEsol": 0.068, "RPBE": 0.051}, "r2SCAN": {"without_the_guest": {"neighbours_ang": "6 W at 2.744, 2 W at 2.796, 4 W at 3.169", "bader_charge_e": 0.0}, "neighbours_ang": "2 W at 2.709, 2 W at 2.717, 2 W at 2.721, 2 W at 2.779, 2 W at 3.143, 2 W at 3.155", "move_off_the_site_ang": 0.03, "bader_charge_e": 0.82, "segregation_on_the_coarser_mesh_eV": 0.018}}, {"height_ang": -3.46, "segregation_energy_eV": {"r2SCAN": 0.056, "PBEsol": 0.064, "RPBE": 0.058}, "r2SCAN": {"without_the_guest": {"neighbours_ang": "2 W at 2.738, 6 W at 2.744, 2 W at 3.164, 4 W at 3.169", "bader_charge_e": 0.0}, "neighbours_ang": "2 W at 2.714, 2 W at 2.724, 4 W at 2.730, 2 W at 3.148, 4 W at 3.161", "move_off_the_site_ang": 0.01, "bader_charge_e": 0.85, "segregation_on_the_coarser_mesh_eV": 0.054}}, {"height_ang": -5.69, "segregation_energy_eV": {"r2SCAN": 0.022, "PBEsol": 0.024, "RPBE": 0.022}, "r2SCAN": {"without_the_guest": {"neighbours_ang": "2 W at 2.738, 6 W at 2.744, 4 W at 3.166, 2 W at 3.169", "bader_charge_e": 0.0}, "neighbours_ang": "3 W at 2.721, 2 W at 2.726, 3 W at 2.729, 4 W at 3.155, 2 W at 3.161", "move_off_the_site_ang": 0.0, "bader_charge_e": 0.86, "segregation_on_the_coarser_mesh_eV": 0.02}}, {"height_ang": -7.93, "segregation_energy_eV": {"r2SCAN": 0.007}, "r2SCAN": {"without_the_guest": {"neighbours_ang": "8 W at 2.745, 6 W at 3.169", "bader_charge_e": 0.0}, "neighbours_ang": "5 W at 2.726, 3 W at 2.729, 4 W at 3.157, 2 W at 3.161", "move_off_the_site_ang": 0.0, "bader_charge_e": 0.86, "segregation_on_the_coarser_mesh_eV": 0.004}}, {"height_ang": -10.18, "role": "the reference", "stands_at_eV": 0.0, "r2SCAN": {"without_the_guest": {"neighbours_ang": "8 W at 2.744, 6 W at 3.169", "bader_charge_e": 0.0}, "neighbours_ang": "2 W at 2.724, 6 W at 2.729, 2 W at 3.155, 4 W at 3.160", "move_off_the_site_ang": 0.0, "bader_charge_e": 0.86}}], "change_in_the_fault's_energy_for_each_percent_of_those_sites_mJ_per_m2": {"about": "It's an estimate for dilute guests spread at random, with no segregation. One part sums the energies on the 6 atomic planes of W nearest the fault, and is uncertain by about 0.9, from the reference alone. The other is from the clean fault's energies in the DFT code under biaxial strains of ±2%, as each per cent changes the lattice by −0.052%, taken as alike along all axes.", "r2SCAN": 3.9, "its_parts": {"from_the_sites": 4.9, "from_the_lattice": -1.0}}, "relaxation_volume_at_the_reference_from_the_cell's_pressure_r2SCAN_ang3": -2.5, "clean_fault_r2SCAN": {"energy_mJ_per_m2": 1942, "expansion_along_the_normal_ang": 0.18, "volume_for_each_site_ang3": 16.04}, "perfect_crystal_r2SCAN": {"space_group": "Im-3m (229)", "unstrained_cell_to_which_the_indices_refer": {"a_ang": 3.169, "b_ang": 3.169, "c_ang": 3.169, "alpha": 90.0, "beta": 90.0, "gamma": 90.0}, "bulk_modulus_at_fixed_shape_and_sites_GPa": 319}, "structures_r2SCAN": {"about": "The atoms are those nearest the guest, in Å from it, with z along the fault's normal.", "cell_ang": [[7.318, -5.175, 0.0], [1.83, 10.35, 0.0], [0.457, -1.294, 22.59]], "at_a_height_of_-1.22_ang": ["V 0.000 0.000 0.000", "W 0.909 1.287 -2.202", "W -0.910 -1.289 -2.202", "W -0.911 2.558 0.032", "W 0.910 -2.561 0.032", "W 2.721 -0.003 0.024", "W -2.722 0.001 0.025", "W 1.362 -0.007 2.422", "W -1.364 0.004 2.422", "W -1.825 1.289 -2.210", "W 1.824 -1.291 -2.210", "W 1.822 2.574 0.031", "W -1.823 -2.576 0.032", "W 0.456 2.590 2.462", "W -0.457 -2.592 2.463", "W -2.287 2.585 2.460", "W 2.287 -2.587 2.459", "W 0.000 -0.001 -4.445", "W 0.001 3.877 -2.208", "W -0.001 -3.879 -2.208", "W 3.659 1.292 -2.209", "W -3.659 -1.294 -2.209", "W 3.659 -2.588 0.028", "W 4.117 -0.001 2.456", "W 3.201 2.584 2.463", "W -3.201 -2.586 2.463", "W 0.456 -1.292 4.694", "W -0.457 1.290 4.694"], "at_the_reference": ["V 0.000 0.000 0.000", "W 0.909 1.286 -2.221", "W -0.910 -1.287 -2.221", "W -0.911 2.572 0.001", "W 0.909 1.286 2.228", "W -0.909 -1.286 2.228", "W 2.729 -0.001 0.001", "W 0.910 -2.573 0.001", "W -2.729 0.001 0.001", "W -1.824 1.289 -2.228", "W 1.824 -1.290 -2.228", "W -1.824 1.290 2.235", "W 1.824 -1.290 2.235", "W 1.825 2.581 0.001", "W -1.825 -2.581 0.001", "W 0.000 0.000 -4.473", "W -0.001 3.878 -2.233", "W 3.657 1.292 -2.233", "W -3.657 -1.292 -2.233", "W 0.000 0.000 4.476", "W 0.001 -3.879 -2.233", "W 3.657 1.292 2.239", "W -0.001 3.878 2.239", "W 0.001 -3.879 2.239", "W -3.657 -1.292 2.239", "W 3.659 -2.588 0.001"]}, "run_times": ["r²SCAN relaxation of the perfect crystal, in the DFT code (1 atoms): 11 s on 8 vCPUs (AMD EPYC).", "r²SCAN single points of the perfect crystal, in the DFT code (10 atoms): 65 s on 8 vCPUs (AMD EPYC).", "r²SCAN relaxations and single points along a slip, in the DFT code (10 atoms): 634 s on 16 vCPUs (AMD EPYC).", "a search of a guest's sites and forms on the learned potential PET-MAD (120 atoms): 35 s on 16 vCPUs (Intel Xeon).", "r²SCAN runs of the wide cell without a guest, in the DFT code, 2 runs (120 atoms): 545 to 864 s each on 16 vCPUs (AMD EPYC, AMD EPYC 9755).", "r²SCAN relaxation and single point of a guest at one site, in the DFT code (120 atoms): 2,798 s on 32 vCPUs (Intel Xeon).", "r²SCAN relaxation and single point of a guest at one site, in the DFT code, 5 runs (120 atoms): 1,947 to 2,481 s each on 16 vCPUs (AMD EPYC, Intel Xeon, Intel Xeon 6975P-C).", "PBEsol search for the perfect crystal's volume, in the DFT code (1 atoms): 5 s on 8 vCPUs (AMD EPYC).", "PBEsol single points on r²SCAN's structures, in the DFT code, 4 runs (120 atoms): 1,137 to 2,622 s each on 16 vCPUs (Intel Xeon).", "RPBE search for the perfect crystal's volume, in the DFT code (1 atoms): 5 s on 8 vCPUs (AMD EPYC).", "RPBE single points on r²SCAN's structures, in the DFT code, 4 runs (120 atoms): 886 to 2,223 s each on 16 vCPUs (AMD EPYC 9755, Intel Xeon)."]}